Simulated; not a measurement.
{"series": "The cleavage of rutile-type SiO2", "what_changes": "the plane", "about": "These values are gathered from the members' own records, and the series may have further members that aren't given here. A pair of members is compared in the methods that have both. The methods disagree on it if two put it in opposite orders, each by more than any stated margin, and it's otherwise too close to tell if one is within that margin. Signs are counted likewise. A percentage is null where the mean size is within the margin. Agreement between methods doesn't show that they're right.", "quantities": [{"quantity": "the lowest relaxed work of separation, in J/m²", "methods_and_checks": ["The work of separation is the energy to part the crystal at a cut, per unit area, and so is the sum of the two new faces' energies. The rigid one moves the two sides apart with no atom relaxed, and the traction is its slope with the opening. r²SCAN relaxed a member in VASP 6.6.1 (a patched build), and any other functional is a single point on its structures, strained to its own lattice but for HSE06 and r²SCAN+rVV10. On the cases calculated so far, the main method missed its check against published measurements, most of them taken from abstracts or at second hand: Griffith's toughness was off by 31% (0.18 MPa√m) at the median of 37 measured planes of brittle crystals, and too low in 25, and the order was right in 92% of the pairs whose measurements differ by over 30%. The plane of lowest toughness was one that is seen to cleave most readily in 36 of 47 crystals."], "members": [{"member": "(1 0 0)", "r2SCAN": 2.66, "PBEsol": 2.61, "r2SCAN+rVV10": 3.27, "HSE06": 2.38}, {"member": "(0 0 1)", "note": "The narrow slab's relaxation reaches its held middle, whose bonds changed by up to 1.5% and whose forces reach 0.8 eV/Å. So a thicker slab may give a lower work.", "r2SCAN": 4.42, "PBEsol": 4.31, "r2SCAN+rVV10": 5.02, "HSE06": 4.11}], "agreement": {"margin": 0.03, "all methods": {"on_each_member's_sign": {"agree": 2, "disagree": 0}, "on_each_pair's_order": {"agree": 1, "disagree": 0}}, "PBEsol against r2SCAN": {"on_each_member's_sign": {"agree": 2, "disagree": 0}, "on_each_pair's_order": {"agree": 1, "disagree": 0}, "mean_difference": -0.08, "mean_absolute_difference_as_percent_of_the_mean_size": 2.3, "mean_absolute_difference_in_changes_between_members_as_percent_of_their_mean_size": 3.4}, "r2SCAN+rVV10 against r2SCAN": {"on_each_member's_sign": {"agree": 2, "disagree": 0}, "on_each_pair's_order": {"agree": 1, "disagree": 0}, "mean_difference": 0.605, "mean_absolute_difference_as_percent_of_the_mean_size": 17.1, "mean_absolute_difference_in_changes_between_members_as_percent_of_their_mean_size": 0.6}, "HSE06 against r2SCAN": {"on_each_member's_sign": {"agree": 2, "disagree": 0}, "on_each_pair's_order": {"agree": 1, "disagree": 0}, "mean_difference": -0.295, "mean_absolute_difference_as_percent_of_the_mean_size": 8.3, "mean_absolute_difference_in_changes_between_members_as_percent_of_their_mean_size": 1.7}}}, {"quantity": "the rigid work of separation, in J/m²", "methods_and_checks": ["The work of separation is the energy to part the crystal at a cut, per unit area, and so is the sum of the two new faces' energies. The rigid one moves the two sides apart with no atom relaxed, and the traction is its slope with the opening. r²SCAN relaxed a member in VASP 6.6.1 (a patched build), and any other functional is a single point on its structures, strained to its own lattice but for HSE06 and r²SCAN+rVV10. On the cases calculated so far, the main method missed its check against published measurements, most of them taken from abstracts or at second hand: Griffith's toughness was off by 31% (0.18 MPa√m) at the median of 37 measured planes of brittle crystals, and too low in 25, and the order was right in 92% of the pairs whose measurements differ by over 30%. The plane of lowest toughness was one that is seen to cleave most readily in 36 of 47 crystals."], "members": [{"member": "(1 0 0)", "r2SCAN": 4.8, "PBEsol": 4.53, "r2SCAN+rVV10": 5.37}, {"member": "(1 1 0)", "note": "The narrow slab's relaxation reaches its held middle, whose bonds changed by up to 0.7% and whose forces reach 0.6 eV/Å. So a thicker slab may give a lower work. ", "r2SCAN": 5.15, "PBEsol": 4.82, "r2SCAN+rVV10": 5.7}, {"member": "(0 0 1)", "note": "The narrow slab's relaxation reaches its held middle, whose bonds changed by up to 1.5% and whose forces reach 0.8 eV/Å. So a thicker slab may give a lower work.", "r2SCAN": 9.62, "PBEsol": 9.15, "r2SCAN+rVV10": 10.14}, {"member": "(1 0 1)", "note": "The wider slab's relaxation reaches its held middle, whose bonds changed by up to 8.2% and whose forces reach 0.6 eV/Å. So a thicker slab may give a lower work. ", "r2SCAN": 6.94, "PBEsol": 6.6, "r2SCAN+rVV10": 7.47}], "agreement": {"margin": 0.03, "all methods": {"on_each_member's_sign": {"agree": 4, "disagree": 0}, "on_each_pair's_order": {"agree": 6, "disagree": 0}}, "PBEsol against r2SCAN": {"on_each_member's_sign": {"agree": 4, "disagree": 0}, "on_each_pair's_order": {"agree": 6, "disagree": 0}, "mean_difference": -0.352, "mean_absolute_difference_as_percent_of_the_mean_size": 5.3, "mean_absolute_difference_in_changes_between_members_as_percent_of_their_mean_size": 3.8}, "r2SCAN+rVV10 against r2SCAN": {"on_each_member's_sign": {"agree": 4, "disagree": 0}, "on_each_pair's_order": {"agree": 6, "disagree": 0}, "mean_difference": 0.543, "mean_absolute_difference_as_percent_of_the_mean_size": 8.2, "mean_absolute_difference_in_changes_between_members_as_percent_of_their_mean_size": 1.0}}}, {"quantity": "the peak of the rigid traction, in GPa", "methods_and_checks": ["The work of separation is the energy to part the crystal at a cut, per unit area, and so is the sum of the two new faces' energies. The rigid one moves the two sides apart with no atom relaxed, and the traction is its slope with the opening. r²SCAN relaxed a member in VASP 6.6.1 (a patched build), and any other functional is a single point on its structures, strained to its own lattice but for HSE06 and r²SCAN+rVV10. On the cases calculated so far, the main method missed its check against published measurements, most of them taken from abstracts or at second hand: Griffith's toughness was off by 31% (0.18 MPa√m) at the median of 37 measured planes of brittle crystals, and too low in 25, and the order was right in 92% of the pairs whose measurements differ by over 30%. The plane of lowest toughness was one that is seen to cleave most readily in 36 of 47 crystals."], "members": [{"member": "(1 0 0)", "r2SCAN": 43.5, "PBEsol": 41.1, "r2SCAN+rVV10": 45.2}, {"member": "(1 1 0)", "note": "The narrow slab's relaxation reaches its held middle, whose bonds changed by up to 0.7% and whose forces reach 0.6 eV/Å. So a thicker slab may give a lower work. ", "r2SCAN": 40.8, "PBEsol": 38.8, "r2SCAN+rVV10": 42.6}, {"member": "(0 0 1)", "note": "The narrow slab's relaxation reaches its held middle, whose bonds changed by up to 1.5% and whose forces reach 0.8 eV/Å. So a thicker slab may give a lower work.", "r2SCAN": 78.4, "PBEsol": 74.0, "r2SCAN+rVV10": 79.6}, {"member": "(1 0 1)", "note": "The wider slab's relaxation reaches its held middle, whose bonds changed by up to 8.2% and whose forces reach 0.6 eV/Å. So a thicker slab may give a lower work. ", "r2SCAN": 65.4, "PBEsol": 62.2, "r2SCAN+rVV10": 66.7}], "agreement": {"margin": 0.3, "all methods": {"on_each_member's_sign": {"agree": 4, "disagree": 0}, "on_each_pair's_order": {"agree": 6, "disagree": 0}}, "PBEsol against r2SCAN": {"on_each_member's_sign": {"agree": 4, "disagree": 0}, "on_each_pair's_order": {"agree": 6, "disagree": 0}, "mean_difference": -3.0, "mean_absolute_difference_as_percent_of_the_mean_size": 5.3, "mean_absolute_difference_in_changes_between_members_as_percent_of_their_mean_size": 5.9}, "r2SCAN+rVV10 against r2SCAN": {"on_each_member's_sign": {"agree": 4, "disagree": 0}, "on_each_pair's_order": {"agree": 6, "disagree": 0}, "mean_difference": 1.5, "mean_absolute_difference_as_percent_of_the_mean_size": 2.6, "mean_absolute_difference_in_changes_between_members_as_percent_of_their_mean_size": 1.6}}}, {"quantity": "Griffith's toughness at its least, in MPa√m", "methods_and_checks": ["The work of separation is the energy to part the crystal at a cut, per unit area, and so is the sum of the two new faces' energies. The rigid one moves the two sides apart with no atom relaxed, and the traction is its slope with the opening. r²SCAN relaxed a member in VASP 6.6.1 (a patched build), and any other functional is a single point on its structures, strained to its own lattice but for HSE06 and r²SCAN+rVV10. On the cases calculated so far, the main method missed its check against published measurements, most of them taken from abstracts or at second hand: Griffith's toughness was off by 31% (0.18 MPa√m) at the median of 37 measured planes of brittle crystals, and too low in 25, and the order was right in 92% of the pairs whose measurements differ by over 30%. The plane of lowest toughness was one that is seen to cleave most readily in 36 of 47 crystals."], "members": [{"member": "(1 0 0)", "r2SCAN": 1.13}, {"member": "(0 0 1)", "note": "The narrow slab's relaxation reaches its held middle, whose bonds changed by up to 1.5% and whose forces reach 0.8 eV/Å. So a thicker slab may give a lower work.", "r2SCAN": 1.69}]}]}